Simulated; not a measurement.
{"formula": "Ba7Al(BO3)6", "space_group": "R-3", "property": "phonon spectrum", "method": {"name": "harmonic phonons by finite displacements in r²SCAN", "program": "The DFT code for the forces and phonopy 4.13 for the interpolation, with our own scripts for the force constants and sums", "known_error": "In our tests on crystals that r²SCAN makes magnetic metals, the highest optical frequency at Γ, without any longitudinal shift, was typically 4% from the measured one and at worst 19% (12 crystals), but it gave a stable ferromagnet (hcp Co) a large imaginary mode in two programs."}, "notes": ["The force constants are from frozen waves at 4 distinct wavevectors, on a superlattice that is at least 16 Å across.", "The electrons are smeared by 0.15 eV, which weakens any anomaly that comes from the Fermi surface.", "The sums over the modes are given whether or not the crystal survives to each temperature, and leave out anharmonicity, thermal expansion, the electrons' part and the spins' part.", "The k-points can move a metal's low modes far: in our tests a denser mesh raised one by half in one metal, and made a large imaginary one real in another.", "The spectrum is that of this magnetic state, and weak moments that the real metal lacks could hide an instability.", "An instability that the Fermi surface causes between the calculated wavevectors could be missed, as could a weak one to a uniform strain.", "The Debye temperature is that of a Debye spectrum with the same mean frequency, and can lie far from the usual one, which rests on the sound waves.", "The dispersion's lines are in the reciprocal axes of the conventional cell, and run from Γ up to the wave that doubles the primitive cell. A point with * is interpolated, which is least sure for the lowest branches, and can make a real mode imaginary. Only the lowest and the highest modes are listed, and … stands for the rest.", "Wavevectors q are in the reciprocal axes of the conventional cell. After ≡ comes the shortest equivalent one.", "The remaining notes are on the crystal's structure and ground state.", "Without a U, r²SCAN can turn an insulating oxide or halide with moments into a metal.", "r²SCAN can give a metal moments that are too large, or that the real one lacks, and can choose the wrong order."], "caution": "Some of these results are doubtful; see the notes after them.", "structure": {"cell": {"a": 13.037, "c": 9.512}, "sites": [["Ba", "3a", 0, 0, 0], ["Ba", "18f", 0.0424, 0.4725, 0.2984], ["Al", "3b", 0, 0, 0.5], ["B", "18f", 0.0587, 0.1884, 0.2575], ["O", "18f", 0.0087, 0.2535, 0.2116], ["O", "18f", 0.0351, 0.1396, 0.3917], ["O", "18f", 0.0382, 0.8637, 0.1727]], "relaxed_in": "r²SCAN", "starting_structure": "a guess, made by putting other elements into another crystal's structure, and relaxing or resizing it with learned potentials"}, "values": {"has_imaginary_modes": false, "highest_frequency_cm-1": 1246, "optical_frequencies_at_gamma_cm-1": [61, 66, 67, 67, 72, 72, 75, 75, 84, 88, 95, 95, 96, 100, 109, 109, 113, 113, 143, 153, 153, 156, 156, 159, 161, 161, 174, 177, 185, 185, 196, 196, 203, 207, 209, 209, 233, 233, 242, 242, 254, 259, 259, 270, 270, 275, 276, 304, 304, 307, 307, 316, 320, 328, 349, 375, 375, 541, 543, 544, 544, 545, 545, 561, 561, 561, 573, 573, 578, 742, 742, 746, 753, 753, 761, 859, 860, 860, 890, 890, 935, 1169, 1169, 1182, 1194, 1194, 1215, 1226, 1231, 1231, 1233, 1233, 1234], "frequencies_at_zone_boundary_cm-1": {"q = (1/2, 0, 1/2)": [43, 47, 49, 54, 59, 62, 63, 67, 72, 73, 83, 84, 87, 89, 93, 96, 103, 103, 109, 111, 115, 143, 146, 146, 154, 156, 162, 169, 173, 175, 177, 182, 188, 191, 201, 205, 207, 209, 210, 230, 237, 240, 250, 256, 260, 262, 265, 270, 277, 277, 290, 302, 303, 305, 306, 320, 334, 348, 372, 375, 540, 542, 542, 545, 548, 549, 552, 563, 565, 568, 574, 578, 742, 743, 745, 753, 756, 757, 862, 871, 874, 889, 892, 915, 1168, 1171, 1185, 1189, 1193, 1217, 1222, 1226, 1229, 1232, 1237, 1240], "q = (0, 1/2, 1) ≡ (1/2, 1/2, 0)": [46, 46, 49, 54, 56, 63, 68, 69, 72, 76, 79, 83, 84, 88, 91, 94, 97, 103, 108, 111, 121, 140, 141, 150, 152, 156, 165, 165, 170, 178, 181, 183, 193, 194, 198, 198, 206, 208, 209, 233, 238, 239, 246, 254, 260, 261, 267, 268, 278, 286, 291, 292, 304, 314, 314, 316, 328, 349, 372, 373, 539, 541, 545, 546, 548, 548, 553, 557, 565, 571, 575, 576, 742, 743, 745, 753, 756, 757, 863, 863, 868, 887, 903, 918, 1168, 1171, 1183, 1185, 1194, 1218, 1222, 1224, 1225, 1237, 1239, 1245], "q = (0, 0, 3/2) ≡ (0, 1, 1/2)": [50, 50, 51, 51, 59, 60, 68, 72, 72, 78, 78, 78, 87, 87, 89, 89, 95, 98, 98, 116, 121, 144, 144, 147, 147, 158, 164, 166, 166, 166, 188, 188, 192, 194, 194, 197, 197, 206, 214, 234, 234, 241, 241, 256, 257, 271, 271, 276, 276, 286, 286, 295, 299, 318, 318, 322, 327, 350, 373, 373, 541, 541, 543, 543, 548, 550, 550, 550, 569, 569, 578, 578, 742, 742, 747, 753, 753, 758, 863, 865, 865, 897, 897, 914, 1170, 1170, 1185, 1187, 1187, 1220, 1222, 1222, 1236, 1236, 1236, 1237]}, "dispersion_cm-1": {"(ζ, 0, 0)": {"ζ = 0": [0, 0, 0, 61, 66, 67, 67, 72, 72, 75, 75, 84, 88, 95, 95, 96, 100, 109, 109, 113, 113, 143, 153, 153, "…", 1215, 1226, 1231, 1231, 1233, 1233, 1234], "ζ = 3/4*": [45, 49, 51, 56, 60, 62, 66, 68, 71, 74, 77, 81, 84, 88, 91, "…", 1223, 1228, 1237, 1238, 1245], "ζ = 3/2": [46, 46, 49, 54, 56, 63, 67, 69, 72, 76, 79, 83, 84, 88, 91, "…", 1224, 1225, 1237, 1239, 1245]}, "(ζ, ζ, 0)": {"ζ = 0": [0, 0, 0, 61, 66, 67, 67, 72, 72, 75, 75, 84, 88, 95, 95, 96, 100, 109, 109, 113, 113, 143, 153, 153, "…", 1215, 1226, 1231, 1231, 1233, 1233, 1234], "ζ = 1/3*": [36, 38, 52, 57, 62, 63, 66, 68, 72, 75, 78, 83, 86, 88, 93, "…", 1224, 1227, 1236, 1238, 1243], "ζ = 1/2": [46, 46, 49, 54, 56, 63, 67, 69, 72, 76, 79, 83, 84, 88, 91, "…", 1224, 1225, 1237, 1239, 1245]}, "(0, 0, ζ)": {"ζ = 0": [0, 0, 0, 61, 66, 67, 67, 72, 72, 75, 75, 84, 88, 95, 95, 96, 100, 109, 109, 113, 113, 143, 153, 153, "…", 1215, 1226, 1231, 1231, 1233, 1233, 1234], "ζ = 3/4*": [47, 47, 53, 54, 54, 61, 61, 64, 69, 78, 81, 81, 86, 90, 90, 99, 99, 102, 113, 113, 116, 144, 144, "…", 1220, 1220, 1220, 1228, 1239, 1239, 1240], "ζ = 3/2": [50, 50, 51, 51, 59, 60, 68, 72, 72, 78, 78, 78, 87, 87, 89, 89, 95, 98, 98, 116, 121, 144, 144, "…", 1220, 1222, 1222, 1235, 1236, 1236, 1237]}}, "density_of_states": {"bin_width_cm-1": 100, "percent_of_modes": [17, 19, 17, 9, 0, 12, 0, 6, 5, 1, 0, 5, 7]}, "mean_frequency_cm-1": 436, "mean_frequency_by_element_cm-1": {"Ba": 93, "Al": 343, "B": 855, "O": 436}, "debye_temperature_of_the_mean_frequency_K": 837, "widest_gap_cm-1": 233, "branch_groups": [{"branches": 21, "range_cm-1": [0, 121], "kinetic_energy_percent": {"Ba": 88}}, {"branches": 18, "range_cm-1": [140, 214], "kinetic_energy_percent": {"O": 80}}, {"branches": 18, "range_cm-1": [230, 334], "kinetic_energy_percent": {"O": 87}}, {"branches": 1, "range_cm-1": [348, 350], "kinetic_energy_percent": {"Al": 68, "O": 31}}, {"branches": 2, "range_cm-1": [372, 375], "kinetic_energy_percent": {"Al": 77, "O": 20}}, {"branches": 12, "range_cm-1": [538, 579], "kinetic_energy_percent": {"O": 88, "B": 10}}, {"branches": 6, "range_cm-1": [742, 761], "kinetic_energy_percent": {"B": 80, "O": 20}}, {"branches": 3, "range_cm-1": [859, 877], "kinetic_energy_percent": {"O": 99}}, {"branches": 2, "range_cm-1": [887, 903], "kinetic_energy_percent": {"O": 100}}, {"branches": 1, "range_cm-1": [910, 935], "kinetic_energy_percent": {"O": 98}}, {"branches": 2, "range_cm-1": [1168, 1171], "kinetic_energy_percent": {"B": 71, "O": 29}}, {"branches": 3, "range_cm-1": [1182, 1194], "kinetic_energy_percent": {"B": 70, "O": 30}}, {"branches": 7, "range_cm-1": [1215, 1246], "kinetic_energy_percent": {"B": 72, "O": 28}}], "zero_point_energy_meV_per_atom": 81.2, "vibrational_free_energy_meV_per_atom": {"50 K": 81, "100 K": 78, "200 K": 66, "298 K": 47, "600 K": -45, "1000 K": -220}, "vibrational_entropy_J_per_K_mol_atoms": {"50 K": 2.6, "100 K": 7.3, "200 K": 15.6, "298 K": 22.0, "600 K": 35.8, "1000 K": 47.5}, "isochoric_heat_capacity_J_per_K_mol_atoms": {"50 K": 4.5, "100 K": 9.3, "200 K": 14.5, "298 K": 17.5, "600 K": 21.9, "1000 K": 23.7}, "isochoric_specific_heat_at_298_K_J_per_g_K": 0.417, "mean_on_site_force_constant_N_per_m": {"Ba": 88, "Al": 205, "B": 559, "O": 269}, "rms_displacement_along_one_axis_at_298_K_Å": {"Ba": 0.103, "Al": 0.082, "B": 0.09, "O": 0.108}, "rms_displacement_along_one_axis_at_0_K_Å": {"Ba": 0.04, "Al": 0.047, "B": 0.055, "O": 0.063}, "rms_displacement_by_axis_at_298_K_Å": {"Ba": {"c": 0.104, "perpendicular to c": 0.102}, "Al": {"c": 0.077, "perpendicular to c": 0.084}, "B": {"c": 0.087, "perpendicular to c": 0.092}, "O": {"c": 0.104, "perpendicular to c": 0.11}}}, "ground_state": {"method": "r²SCAN", "program": "dft", "energy_above_hull_meV_per_atom": 11, "magnetic_order": "ferromagnetic", "kind_of_order_is_decided_in_this_method": false}, "notes_on_the_results": {"notes": ["The zone's boundary is listed only where a wave doubles the cell. The softest mode there has 81% of its kinetic energy on Ba and 14% on O. Ba moves furthest.", "It's calculated as a metal, without LO–TO splitting, so if the real crystal has a gap, the top of each band of modes may be too low.", "The forces are those of its calculated ferromagnetic order at 0 K.", "The remaining notes are on the crystal's structure and ground state.", "The magnetic order is undecided, since the lowest states are too close to rank with confidence.", "The ground state's Fermi level lies less than 0.1 eV below a gap of about 5.1 eV, with 1 hole between them for every 32 atoms. A functional without exact exchange, or a high symmetry, can spread out a carrier that the real crystal traps."]}, "run_times": {"this_property": ["r²SCAN single point, 150 runs (spin-polarised): from 27 s (32 atoms, 128 k-points) to 4.6 min (64 atoms, 64 k-points) on 16 vCPUs, summing to 5.3 h.", "phonopy, phonon spectrum and thermal properties from given force constants (32 atoms): 3 s on 4 vCPUs (AMD EPYC).", "phonopy, phonon density of states from given force constants (32 atoms): 2 s on 4 vCPUs (AMD EPYC).", "phonopy, phonon dispersion from given force constants (32 atoms): 3 s on 4 vCPUs (AMD EPYC).", "Together these used 84 vCPU-hours."]}}